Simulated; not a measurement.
{"formula": "Ni6SnS2", "space_group": "I4mm", "property": "orbital make-up of the electronic states", "method": {"name": "r²SCAN, with Löwdin's projections of the states", "program": "our DFT code", "known_error": "In our tests on 61 crystals, our DFT code and VASP agreed within 0.05 eV on a centre and 1 point on a share nine times in ten, but another choice of orbitals often changes a share by 10 to 60% of itself, and typically moves a centre by 0.1 eV, or by 0.3 for an early metal's d and 0.7 for a metal's p."}, "notes": ["Our DFT code projects the states on free atoms' orbitals, made orthogonal by Löwdin's method, and our own script averages over energy, so counts and shares are approximate.", "A shell's centre is the mean energy of the middle 80% of its filled states, over all its element's atoms, and its marks are the means around their 10% and 90% points. Its count includes its share of the bonds, so a formally empty shell has one too.", "Energies are from the Fermi level, and states are counted down to −12 eV, or −17 for Sn 5s, Sn 5p and S 3p. A shell may have gaps between its marks, so its centre is a mean and needn't be a level. Weight in a distant band can pull a mark far out, and the centre too.", "Densities of states are of both spins, and are converged to about 5%, except beside narrow peaks and in dips. Those at the Fermi level are averaged over about 0.1 eV, so beside a steep edge they take in its tail.", "The rest of the states lies in shells that aren't named, such as most elements' outer s, or in no orbital, as between the atoms. Most metals' empty p shells aren't projected on, so their neighbours' counts and shares take in part of that weight.", "These states are calculated without spin–orbit coupling, which would split Sn 5p."], "caution": "The crystal's structure or ground state is in some doubt; see the notes after the results.", "structure": {"cell": {"a": 3.609, "c": 18.043}, "sites": [["Ni", "2a", 0, 0, 0], ["Ni", "2a", 0, 0, 0.2915], ["Ni", "4b", 0, 0.5, 0.1056], ["Ni", "4b", 0, 0.5, 0.3928], ["Sn", "2a", 0, 0, 0.4984], ["S", "2a", 0, 0, 0.1745], ["S", "2a", 0, 0, 0.8182]], "relaxed_in": "r²SCAN", "starting_structure": "a guess, made by putting other elements into another crystal's structure, and relaxing or resizing it with learned potentials"}, "values": {"filled_shells": {"Ni 3d": {"electrons_per_atom": 8.9, "centre_eV": -2.07, "lower_mark_eV": -4.2, "upper_mark_eV": -0.8}, "Sn 5s": {"electrons_per_atom": 1.4, "centre_eV": -9.09, "lower_mark_eV": -10.9, "upper_mark_eV": -4.0}, "Sn 5p": {"electrons_per_atom": 3.1, "centre_eV": -4.81, "lower_mark_eV": -7.6, "upper_mark_eV": -2.2}, "S 3p": {"electrons_per_atom": 4.6, "centre_eV": -5.59, "lower_mark_eV": -7.3, "upper_mark_eV": -1.8}}, "states_at_the_fermi_level_per_eV_per_atom": 0.55, "mean_states_per_eV_per_atom_in_ranges_from_the_fermi_level": {"−1.5 to 0 eV": 1.38, "−0.3 to 0 eV": 0.65, "0 to 0.3 eV": 0.65, "0 to 1.5 eV": 0.47}, "shares_at_the_fermi_level_percent": {"Ni 3d": 74, "S 3p": 14, "Sn 5p": 5, "the rest": 6}, "states_at_the_fermi_level_per_eV_per_atom_of_its_element": {"Ni 3d": 0.61, "Sn 5s": 0.022, "Sn 5p": 0.26, "S 3p": 0.36}}, "ground_state": {"method": "r²SCAN", "program": "our DFT code", "energy_above_hull_meV_per_atom": 41, "magnetic_order": "ferrimagnetic", "kind_of_order_is_decided_in_this_method": false}, "notes_on_the_results": {"notes": ["Within 1.5 eV of the Fermi level the density of states, per eV and atom and averaged over about 0.1 eV, is highest (2.48) at the lower end of that range. Within 1.5 eV of the Fermi level it is lowest (0.10) at the upper end of that range.", "The remaining notes are on the crystal's structure and ground state.", "The magnetic order is undecided, since the lowest states are too close to rank with confidence. DFT often gives a metal weak moments that the real one lacks, so this one's may not be real."]}, "run_times": {"this_property": ["Our DFT code, r²SCAN single point with density of states (18 atoms, 500 k-points, 3,610-point k-mesh for the density of states, spin-polarised): 18 min on 16 vCPUs (AMD EPYC)."]}}